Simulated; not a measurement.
{"series": "Wet etching by water, helped by acetic acid, with 3 further water molecules: Si–NHSiH₃, with OH or F on the centre", "what_changes": "the number of F groups on the centre", "about": "These values are gathered from the members' own records, and the series may have further members that aren't given here. A pair of members is compared in the methods that have both. The methods disagree on it if two put it in opposite orders, each by more than any stated margin, and it's otherwise too close to tell if one is within that margin. Signs are counted likewise. A percentage is null where the mean size is within the margin. Agreement between methods doesn't show that they're right.", "quantities": [{"quantity": "the free-energy barrier at 25 °C, in kJ/mol, as the largest rise from the separate reactants, their complex or an intermediate", "methods_and_checks": ["Each cluster is a free molecule, whose name gives the bond that breaks after a dash, or as atoms 1 and 2 of its SMILES, and one step's rate isn't a film's etch rate. The functionals' values are def2-TZVPD single points by PySCF 2.15.1, in SMD water unless another continuum is named, on B3LYP-D4's structures, which a learned potential proposed, and with B3LYP-D4's vibrations. Any CCSD(T) is Psi4 1.11's DLPNO, with MP2's correction to the basis limit and ωB97M-V's solvation. The separate reactants are the cluster alone, and the etchant with its waters, each at 1 mol/L but for water, which is pure. Every method's barrier is along the path whose top is the lowest found by ωB97M-V, though it may start from a minimum beside that path, and every method's highest free energy is on that same path, which needn't be the lowest by the other methods. These calculations missed their check against measurements. ωB97M-V's barriers are 13 kJ/mol (17%) off on average for molecules in water, and order 49 of 53 clearly different pairs rightly, but its differences are about as far off as the measured ones are large. Against films' etch rates it's 27 kJ/mol (30%) off for Si, Ge and their compounds, and 44 (54%) too low for metals' oxides. It orders only 24 of 35 clear pairs of films rightly, and wrongly makes nitride faster than silica in dilute HF, and Ge slower than Si in H₂O₂.", "Water's own path also runs in such a bath, so a barrier above water's doesn't mean that this etchant slows the step."], "members": [{"member": "Si(OH)₃–NHSiH₃", "note": "Associative.", "ωB97M-V": 53.1, "PBE0-D3(BJ)": 51.7, "r²SCAN-D4": 45.0, "LC-ωPBE-D3(BJ)": 56.0, "ωB97M-V in C-PCM": 53.8}, {"member": "SiF₃–NHSiH₃", "note": "Associative. Its record lists a doubt.", "ωB97M-V": 31.2, "PBE0-D3(BJ)": 32.7, "r²SCAN-D4": 29.7, "LC-ωPBE-D3(BJ)": 35.1, "ωB97M-V in C-PCM": 41.6}], "agreement": {"margin": 4.0, "all methods": {"on_each_member's_sign": {"agree": 2, "disagree": 0}, "on_each_pair's_order": {"agree": 1, "disagree": 0}}, "PBE0-D3(BJ) against ωB97M-V": {"on_each_member's_sign": {"agree": 2, "disagree": 0}, "on_each_pair's_order": {"agree": 1, "disagree": 0}, "mean_difference": 0.05, "mean_absolute_difference_as_percent_of_the_mean_size": 3.4, "mean_absolute_difference_in_changes_between_members_as_percent_of_their_mean_size": 13.2}, "r²SCAN-D4 against ωB97M-V": {"on_each_member's_sign": {"agree": 2, "disagree": 0}, "on_each_pair's_order": {"agree": 1, "disagree": 0}, "mean_difference": -4.8, "mean_absolute_difference_as_percent_of_the_mean_size": 11.4, "mean_absolute_difference_in_changes_between_members_as_percent_of_their_mean_size": 30.1}, "LC-ωPBE-D3(BJ) against ωB97M-V": {"on_each_member's_sign": {"agree": 2, "disagree": 0}, "on_each_pair's_order": {"agree": 1, "disagree": 0}, "mean_difference": 3.4, "mean_absolute_difference_as_percent_of_the_mean_size": 8.1, "mean_absolute_difference_in_changes_between_members_as_percent_of_their_mean_size": 4.6}, "ωB97M-V in C-PCM against ωB97M-V": {"on_each_member's_sign": {"agree": 2, "disagree": 0}, "on_each_pair's_order": {"agree": 1, "disagree": 0}, "mean_difference": 5.55, "mean_absolute_difference_as_percent_of_the_mean_size": 13.2, "mean_absolute_difference_in_changes_between_members_as_percent_of_their_mean_size": 44.3}}}, {"quantity": "the path's highest free energy above the separate reactants at 25 °C, in kJ/mol", "methods_and_checks": ["Each cluster is a free molecule, whose name gives the bond that breaks after a dash, or as atoms 1 and 2 of its SMILES, and one step's rate isn't a film's etch rate. The functionals' values are def2-TZVPD single points by PySCF 2.15.1, in SMD water unless another continuum is named, on B3LYP-D4's structures, which a learned potential proposed, and with B3LYP-D4's vibrations. Any CCSD(T) is Psi4 1.11's DLPNO, with MP2's correction to the basis limit and ωB97M-V's solvation. The separate reactants are the cluster alone, and the etchant with its waters, each at 1 mol/L but for water, which is pure. Every method's barrier is along the path whose top is the lowest found by ωB97M-V, though it may start from a minimum beside that path, and every method's highest free energy is on that same path, which needn't be the lowest by the other methods. These calculations missed their check against measurements. ωB97M-V's barriers are 13 kJ/mol (17%) off on average for molecules in water, and order 49 of 53 clearly different pairs rightly, but its differences are about as far off as the measured ones are large. Against films' etch rates it's 27 kJ/mol (30%) off for Si, Ge and their compounds, and 44 (54%) too low for metals' oxides. It orders only 24 of 35 clear pairs of films rightly, and wrongly makes nitride faster than silica in dilute HF, and Ge slower than Si in H₂O₂.", "Water's own path also runs in such a bath, so a barrier above water's doesn't mean that this etchant slows the step."], "members": [{"member": "Si(OH)₃–NHSiH₃", "ωB97M-V": 53.1, "PBE0-D3(BJ)": 51.7, "r²SCAN-D4": 45.0, "LC-ωPBE-D3(BJ)": 56.0, "ωB97M-V in C-PCM": 53.8}, {"member": "SiF₃–NHSiH₃", "ωB97M-V": 31.2, "PBE0-D3(BJ)": 32.7, "r²SCAN-D4": 29.7, "LC-ωPBE-D3(BJ)": 35.1, "ωB97M-V in C-PCM": 41.6}], "agreement": {"margin": 4.0, "all methods": {"on_each_member's_sign": {"agree": 2, "disagree": 0}, "on_each_pair's_order": {"agree": 1, "disagree": 0}}, "PBE0-D3(BJ) against ωB97M-V": {"on_each_member's_sign": {"agree": 2, "disagree": 0}, "on_each_pair's_order": {"agree": 1, "disagree": 0}, "mean_difference": 0.05, "mean_absolute_difference_as_percent_of_the_mean_size": 3.4, "mean_absolute_difference_in_changes_between_members_as_percent_of_their_mean_size": 13.2}, "r²SCAN-D4 against ωB97M-V": {"on_each_member's_sign": {"agree": 2, "disagree": 0}, "on_each_pair's_order": {"agree": 1, "disagree": 0}, "mean_difference": -4.8, "mean_absolute_difference_as_percent_of_the_mean_size": 11.4, "mean_absolute_difference_in_changes_between_members_as_percent_of_their_mean_size": 30.1}, "LC-ωPBE-D3(BJ) against ωB97M-V": {"on_each_member's_sign": {"agree": 2, "disagree": 0}, "on_each_pair's_order": {"agree": 1, "disagree": 0}, "mean_difference": 3.4, "mean_absolute_difference_as_percent_of_the_mean_size": 8.1, "mean_absolute_difference_in_changes_between_members_as_percent_of_their_mean_size": 4.6}, "ωB97M-V in C-PCM against ωB97M-V": {"on_each_member's_sign": {"agree": 2, "disagree": 0}, "on_each_pair's_order": {"agree": 1, "disagree": 0}, "mean_difference": 5.55, "mean_absolute_difference_as_percent_of_the_mean_size": 13.2, "mean_absolute_difference_in_changes_between_members_as_percent_of_their_mean_size": 44.3}}}]}